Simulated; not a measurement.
{"formula": "TiPdSb", "space_group": "P-62m", "property": "orbital make-up of the electronic states", "method": {"name": "r²SCAN, with Löwdin's projections of the states", "program": "our DFT code", "known_error": "In our tests on 61 crystals, our DFT code and VASP agreed within 0.05 eV on a centre and 1 point on a share nine times in ten, but another choice of orbitals often changes a share by 10 to 60% of itself, and typically moves a centre by 0.1 eV, or by 0.3 for an early metal's d and 0.7 for a metal's p."}, "notes": ["Our DFT code projects the states on free atoms' orbitals, made orthogonal by Löwdin's method, and our own script averages over energy, so counts and shares are approximate.", "A shell's centre is the mean energy of the middle 80% of its filled states, over all its element's atoms, and its marks are the means around their 10% and 90% points. Its count includes its share of the bonds, so a formally empty shell has one too.", "Energies are from the Fermi level, and states are counted down to −12 eV, or −17 for Ti 3d, Sb 5s and Sb 5p. A shell may have gaps between its marks, so its centre is a mean and needn't be a level. Weight in a distant band can pull a mark far out, and the centre too.", "Densities of states are of both spins, and are converged to about 5%, except beside narrow peaks and in dips. Those at the Fermi level are averaged over about 0.1 eV, so beside a steep edge they take in its tail.", "The rest of the states lies in shells that aren't named, such as most elements' outer s, or in no orbital, as between the atoms. Most metals' empty p shells aren't projected on, so their neighbours' counts and shares take in part of that weight.", "These states are calculated without spin–orbit coupling, which would split Sb 5p.", "The remaining notes are on the crystal's structure and ground state.", "r²SCAN can give a metal moments that are too large, or that the real one lacks, and can choose the wrong order."], "caution": "The crystal's structure or ground state is in some doubt; see the notes after the results.", "values": {"filled_shells": {"Ti 3d": {"electrons_per_atom": 2.9, "centre_eV": -1.72, "lower_mark_eV": -4.9, "upper_mark_eV": -0.4}, "Pd 4d": {"electrons_per_atom": 9.4, "centre_eV": -3.83, "lower_mark_eV": -5.6, "upper_mark_eV": -2.0}, "Sb 5s": {"electrons_per_atom": 1.5, "centre_eV": -10.79, "lower_mark_eV": -11.6, "upper_mark_eV": -6.3}, "Sb 5p": {"electrons_per_atom": 3.7, "centre_eV": -4.19, "lower_mark_eV": -6.2, "upper_mark_eV": -1.4}}, "states_at_the_fermi_level_per_eV_per_atom": 0.12, "mean_states_per_eV_per_atom_in_ranges_from_the_fermi_level": {"−1.5 to 0 eV": 0.6, "−0.3 to 0 eV": 0.13, "0 to 0.3 eV": 0.4, "0 to 1.5 eV": 0.95}, "shares_at_the_fermi_level_percent": {"Ti 3d": 80, "Pd 4d": 7, "Sb 5p": 6, "Sb 5s": 1, "the rest": 7}, "states_at_the_fermi_level_per_eV_per_atom_of_its_element": {"Ti 3d": 0.3, "Pd 4d": 0.026, "Sb 5s": 0.002, "Sb 5p": 0.022}}, "structure": {"cell": {"a": 6.813, "c": 4.136}, "sites": [["Ti", "3f", 0.4217, 0, 0], ["Pd", "3g", 0.7485, 0, 0.5], ["Sb", "1a", 0, 0, 0], ["Sb", "2d", "1/3", "2/3", 0.5]], "relaxed_in": "r²SCAN", "starting_structure": "a guess, made by putting other elements into a known structure and scaling its cell"}, "ground_state": {"method": "r²SCAN", "program": "our DFT code", "energy_above_hull_meV_per_atom": 65, "magnetic_order": "antiferromagnetic"}, "notes_on_the_results": {"notes": ["Within 1.5 eV of the Fermi level the density of states, per eV and atom and averaged over about 0.1 eV, is highest (1.37) at +1.10 eV. It stays above half of that from +0.28 to +1.38 eV. Within 1.5 eV of the Fermi level it is lowest (0.078) at −0.10 eV.", "The remaining notes are on the crystal's structure and ground state.", "The ground state's bands, in r²SCAN, touch or overlap only slightly, and that functional can close a real gap."]}, "run_times": {"this_property": ["Our DFT code, r²SCAN single point with density of states (18 atoms, 180 k-points, 968-point k-mesh for the density of states, spin-polarised): 77 s on 16 vCPUs (AMD EPYC)."]}}